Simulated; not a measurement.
{"formula": "Ba5B4TeO14", "space_group": "P4/mnc", "property": "effective masses", "method": {"name": "r²SCAN without spin–orbit coupling or phonons, as the bare bands' conductivity masses, averaged over each edge's carriers at 300 K", "program": "The DFT code and BoltzTraP2 26.3.1", "known_error": "We have no test on bands as narrow as its holes', whose masses depend strongly on the functional, and whose real carriers often hop as small polarons, while in our tests the electrons' masses of 12 semiconductors were 8% off HSE06's."}, "notes": ["A carrier's mass is the harmonic mean over directions.", "The distance to the next band is the least at one k-point, among the states within 0.1 eV of the edge.", "The remaining notes are on the crystal's structure and ground state.", "The gap in r²SCAN is typically 20 to 30% too narrow, by our tests."], "structure": {"cell": {"a": 7.951, "c": 10.875}, "sites": [["Ba", "2a", 0, 0, 0], ["Ba", "8g", 0.1645, 0.6645, 0.25], ["B", "8h", 0.1494, 0.3721, 0], ["Te", "2b", 0, 0, 0.5], ["O", "4e", 0, 0, 0.3263], ["O", "8h", 0.2525, 0.5219, 0], ["O", "16i", 0.103, 0.3069, 0.1098]], "relaxed_in": "r²SCAN", "starting_structure": "a guess, made by putting other elements into another crystal's structure, and relaxing or resizing it with learned potentials"}, "values": {"electron_mass_mₑ": 1.0, "electron_masses_by_direction_mₑ": {"in the ab plane": 1.3, "along c": 0.7}, "electron_density_of_states_mass_mₑ": 0.98, "effective_density_of_conduction_states_at_300_K_per_cm3": 2.5e+19, "conduction_bottom_at": "Γ", "distance_to_the_next_conduction_band_eV": 0.32, "hole_mass_mₑ": 5.2, "hole_masses_by_direction_mₑ": {"in the ab plane": 14, "along c": 2.3}, "hole_density_of_states_mass_mₑ": 10, "effective_density_of_valence_states_at_300_K_per_cm3": 8.2e+20, "valence_top_at": "M", "distance_to_the_next_valence_band_eV": 0.0}, "ground_state": {"method": "r²SCAN", "program": "dft", "energy_above_hull_meV_per_atom": 0, "magnetic_order": "none"}, "notes_on_the_results": {"notes": ["Two bands meet at the valence top, to within 5 meV."]}, "run_times": {"this_property": ["r²SCAN single point with band energies, 5 runs (48 atoms, 3×3×3 k-mesh): from 15 s (bands at 16 k-points) to 2.1 min (bands at 320 k-points) on 16 vCPUs (AMD EPYC), summing to 5.5 min.", "BoltzTraP2, band interpolation and Boltzmann transport (48 atoms, 11 bands, 181 irreducible k-points): 4 s on 4 vCPUs (Intel Xeon).", "Together these used 88 vCPU-minutes."]}}